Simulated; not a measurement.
{"material": "C2/m Nb₂Se(001) on I4/mmm Na₂HgO₂(001)", "family": "metals on semiconductors and insulators", "design": {"substrate": "Na2HgO2", "film": "Nb2Se", "fit": 1}, "method": "One abrupt interface between two stoichiometric slabs in vacuum, at 0 K, with the film strained to the substrate. Each crystal was relaxed beforehand in r²SCAN+rVV10 in VASP. The learned potential PET-MAD ranked its faces and endings, and with D3 chose the arrangement, and but for a ferromagnet set the film's thinning and inner displacements and each slab's far face, which DFT holds as they are. r²SCAN+rVV10 in our DFT code (PAW, 480 eV, dipole correction) relaxed up to 6 Å on each side of the interface, and the same atoms of each slab alone, for up to three pairs of endings. The values are those of the pair with the highest work of separation less what its two cuts cost in the potential. Band edges are those of the unstrained bulk crystals in HSE06, plus any spin–orbit shift from r²SCAN in VASP, lined up by the atoms' potentials in each slab's middle, and followed to the interface along any field there.", "check_against_measurements": {"summary": "The barriers were compared with published measurements on 249 pairs, whatever face was measured and with a pair's two barriers related by its measured gap, and were 0.45 eV off for electrons and 0.53 for holes (root mean square), with the largest misses on wide gaps. Their differences between two substrates under one metal beat predicting none, though for electrons only narrowly without the gaps of over 5 eV, but those between two metals on one substrate didn't: they were 0.44 eV off against 0.38, though 70% of those measured at 0.2 eV or more had the right sign. The works were compared with those of 62 pairs, mostly from liquid drops on ceramics or glass and then raised by 28% (the median by which the solid metals' calculated surface energies exceed their liquids' measured surface tensions), and were 0.76 J/m² too high on average, most of all on nitrides, SiC and diamond, and their differences were worse than predicting none (1.04 against 0.54 J/m²). The dipole is unchecked. Where two metals' barriers were calculated to differ by 0.65 eV or more, the measured difference was typically a third of that, so a ranking of metals is the calculation's, and may not hold in real contacts. The 25 electron barriers that were calculated at 0.6 eV or less, with 1.5 eV or more for holes, were 0.5 eV too low on average. About a fifth of the library was added after this comparison: most of its magnets, ordered alloys and semimetals, every crystal of over 24 atoms, and those with Pr, Nd or a noble gas. Eleven electron barriers with those metals, seven of them Cr's, were then 0.77 eV off, or 0.43 without Cr on BN, which was 2.2 eV too low. Three more were stopped unfinished.", "properties": {"electron barrier": {"bar": "missed, with an error in a change of substrate of 0.63 eV, against a bar of 0.40 and 1.31 for predicting no change", "least_change_taken_as_resolved": "0.65 eV"}, "hole barrier": {"bar": "missed, with an error in a change of substrate of 0.80 eV, against a bar of 0.40 and 1.71 for predicting no change", "least_change_taken_as_resolved": "0.8 eV"}}, "failed": {"a barrier's change between two metals on one substrate": "an error of 0.44 eV, against a bar of 0.40 and 0.38 for predicting no change", "work of separation": "an error in a change of 1.04 J/m², against a bar of 0.45 and 0.54 for predicting no change"}}, "warnings": ["Nothing tests whether the two crystals would react, or whether this interface could be grown. Other faces, endings or oxygen contents can give very different values."], "caution": "Some of these results are doubtful; see the notes after them.", "substrate": {"formula": "Na2HgO2", "space_group": "I4/mmm", "lattice_lengths_A": [3.349, 3.349, 13.312], "face": "(001)", "cells_in_the_ending": 1, "outer_planes_before_relaxing": "Na, O at 0.4 Å, Hg at 2.4 Å", "hse06_gap_eV": 2.79, "spin_orbit_coupling_included": true, "bare_ionisation_energy_eV": 4.48, "bare_electron_affinity_eV": 1.69}, "film": {"formula": "Nb2Se", "space_group": "C2/m", "lattice_lengths_A": [13.995, 3.426, 9.312], "face": "(001)", "cells_in_the_ending": 1, "outer_planes_before_relaxing": "NbSe, Se at 0.6 Å, Nb₂ at 2.3 Å, Nb at 2.6 Å", "bare_work_function_eV": 3.61}, "fit": "2 cells of Nb₂Se(001) on 4 of Na₂HgO₂(001), with [010] along [010], in 44.9 Å² and 108 atoms; the film is strained by −2.3% and −4.3% in the plane and +3.2% along its normal", "values": {"electron_barrier_eV": 1.9, "hole_barrier_eV": 0.89, "work_of_separation_J_per_m2": 1.6, "shortest_distance_across_A": 1.79, "interface_dipole_eV": 0.02}, "standard_errors": {}, "definitions": {"electron_barrier_eV": "The substrate's conduction edge less the Fermi level.", "hole_barrier_eV": "The Fermi level less the substrate's valence edge.", "work_of_separation_J_per_m2": "The energy to part the interface into two relaxed slabs, with the film still strained.", "shortest_distance_across_A": "The shortest distance between an atom of the substrate and one of the film.", "interface_dipole_eV": "How far joining raises the film's levels against the substrate's, from where a common vacuum level puts them."}, "search": ["the learned potential PET-MAD, with D3's dispersion, relaxed 32 placings, and has a work of separation of 1.78 J/m² for this one", "Na₂HgO₂ ends, before relaxing and in one cell of its face, in Na, O at 0.4 Å, Hg at 2.4 Å", "Nb₂Se ends, before relaxing and in one cell of its face, in NbSe, Se at 0.6 Å, Nb₂ at 2.3 Å, Nb at 2.6 Å"], "other_endings": [], "bonding": "shortest distance across 1.79 Å (Nb–O, the film's atom first); contacts within 1.17 times their covalent radii and 0.7 Å of both atoms' shortest: Nb–O 4.5 per nm² at 1.79 Å", "structure": {"cell_A": [[3.349, 0.0, 0.0], [0.0, 13.396, 0.0], [0.0, 0.0, 51.2]], "symbols": "Na O Hg O Na Na O Hg O Na Na O Hg O Na Na O Hg O Na Na O Hg O Na Na O Hg O Na Na O Hg O Na Na O Hg O Na Na O Hg O Na Na O Hg O Na Na O Hg O Na Na O Hg O Na Nb Se Se Nb Nb Nb Nb Nb Nb Se Se Nb Nb Se Se Nb Nb Nb Nb Nb Nb Se Se Nb Nb Se Se Nb Nb Nb Nb Nb Nb Se Se Nb Nb Se Se Nb Nb Nb Nb Nb Nb Se Se Nb", "substrate_atoms": 60, "positions_from_the_learned_potential_A": [[1.68, 1.67, 6.72], [0.01, 3.35, 7.04], [0.01, 0.0, 9.03], [3.35, 13.4, 11.01], [1.67, 1.67, 11.38], [0.0, 0.0, 13.3], [1.67, 1.67, 13.67], [1.67, 1.67, 15.67], [1.67, 1.67, 17.66], [0.0, 0.0, 18.03], [1.68, 1.66, 19.97], [0.03, 3.35, 20.4], [3.22, 0.06, 22.37], [0.73, 0.35, 25.79], [2.24, 1.89, 24.89], [1.68, 5.02, 6.72], [0.01, 6.7, 7.04], [0.01, 3.35, 9.03], [3.35, 3.35, 11.01], [1.67, 5.02, 11.38], [0.0, 3.35, 13.3], [1.67, 5.02, 13.67], [1.67, 5.02, 15.67], [1.67, 5.02, 17.66], [0.0, 3.35, 18.03], [1.7, 5.05, 19.98], [0.0, 6.7, 20.29], [0.29, 3.38, 22.36], [0.52, 3.44, 24.36], [2.16, 4.94, 24.75], [1.68, 8.37, 6.72], [0.01, 10.05, 7.04], [0.01, 6.7, 9.03], [3.35, 6.7, 11.01], [1.67, 8.37, 11.38], [0.0, 6.7, 13.3], [1.67, 8.37, 13.67], [1.67, 8.37, 15.67], [1.67, 8.37, 17.66], [0.0, 6.7, 18.03], [1.66, 8.35, 19.97], [3.31, 10.04, 20.4], [0.1, 6.75, 22.37], [2.55, 7.05, 25.79], [1.04, 8.58, 24.89], [1.68, 11.72, 6.72], [0.01, 13.4, 7.04], [0.01, 10.05, 9.03], [3.35, 10.05, 11.01], [1.67, 11.72, 11.38], [0.0, 10.05, 13.3], [1.67, 11.72, 13.67], [1.67, 11.72, 15.67], [1.67, 11.72, 17.66], [0.0, 10.05, 18.03], [1.64, 11.75, 19.98], [3.34, 13.4, 20.28], [3.04, 10.08, 22.36], [2.77, 10.14, 24.36], [1.13, 11.65, 24.75], [2.47, 13.26, 44.31], [0.8, 1.82, 44.48], [0.8, 11.29, 44.12], [2.47, 2.48, 42.36], [0.8, 0.18, 42.17], [2.47, 11.37, 42.01], [0.8, 2.38, 39.96], [2.47, 0.23, 39.8], [0.79, 11.32, 39.6], [2.47, 2.43, 37.93], [2.47, 11.95, 37.52], [0.8, 0.51, 37.31], [2.47, 12.83, 35.05], [0.8, 1.39, 34.83], [0.8, 10.92, 34.43], [2.47, 2.03, 32.76], [0.8, 13.12, 32.55], [2.47, 10.97, 32.4], [0.79, 1.95, 30.34], [2.47, 13.19, 30.21], [0.8, 10.91, 30.0], [2.46, 2.0, 28.3], [2.46, 11.56, 27.9], [0.78, 0.12, 27.57], [0.8, 6.56, 44.31], [2.47, 8.51, 44.48], [2.47, 4.6, 44.12], [0.8, 9.18, 42.36], [2.47, 6.87, 42.17], [0.8, 4.67, 42.01], [2.47, 9.08, 39.96], [0.79, 6.93, 39.8], [2.47, 4.62, 39.6], [0.8, 9.13, 37.93], [0.8, 5.25, 37.52], [2.47, 7.21, 37.31], [0.8, 6.14, 35.05], [2.47, 8.09, 34.83], [2.47, 4.22, 34.43], [0.8, 8.73, 32.76], [2.47, 6.42, 32.55], [0.8, 4.27, 32.4], [2.48, 8.65, 30.34], [0.81, 6.49, 30.21], [2.48, 4.22, 29.99], [0.82, 8.7, 28.3], [0.82, 4.87, 27.9], [2.5, 6.82, 27.57]], "relaxed_positions_A": [[1.68, 1.67, 6.72], [0.01, 3.35, 7.04], [0.01, 0.0, 9.03], [3.35, 13.4, 11.01], [1.67, 1.67, 11.38], [0.0, 0.0, 13.3], [1.67, 1.67, 13.67], [1.67, 1.67, 15.67], [1.67, 1.67, 17.66], [0.0, 0.0, 18.03], [1.68, 1.65, 19.97], [0.01, 3.34, 20.4], [3.21, 0.03, 22.37], [0.74, 0.38, 25.85], [2.25, 1.9, 24.88], [1.68, 5.02, 6.72], [0.01, 6.7, 7.04], [0.01, 3.35, 9.03], [3.35, 3.35, 11.01], [1.67, 5.02, 11.38], [0.0, 3.35, 13.3], [1.67, 5.02, 13.67], [1.67, 5.02, 15.67], [1.67, 5.02, 17.66], [0.0, 3.35, 18.03], [1.7, 5.05, 19.97], [0.0, 6.7, 20.29], [0.27, 3.39, 22.36], [0.52, 3.46, 24.35], [2.17, 4.99, 24.74], [1.68, 8.37, 6.72], [0.01, 10.05, 7.04], [0.01, 6.7, 9.03], [3.35, 6.7, 11.01], [1.67, 8.37, 11.38], [0.0, 6.7, 13.3], [1.67, 8.37, 13.67], [1.67, 8.37, 15.67], [1.67, 8.37, 17.66], [0.0, 6.7, 18.03], [1.66, 8.35, 19.97], [3.33, 10.04, 20.41], [0.12, 6.73, 22.38], [2.55, 7.08, 25.86], [1.05, 8.6, 24.88], [1.68, 11.72, 6.72], [0.01, 13.4, 7.04], [0.01, 10.05, 9.03], [3.35, 10.05, 11.01], [1.67, 11.72, 11.38], [0.0, 10.05, 13.3], [1.67, 11.72, 13.67], [1.67, 11.72, 15.67], [1.67, 11.72, 17.66], [0.0, 10.05, 18.03], [1.64, 11.75, 19.97], [3.34, 13.4, 20.29], [3.05, 10.09, 22.36], [2.77, 10.16, 24.34], [1.13, 11.69, 24.74], [2.47, 13.23, 44.39], [0.8, 1.78, 44.56], [0.8, 11.26, 44.2], [2.47, 2.45, 42.44], [0.8, 0.14, 42.26], [2.47, 11.33, 42.09], [0.8, 2.35, 40.04], [2.47, 0.2, 39.89], [0.8, 11.29, 39.68], [2.47, 2.39, 38.01], [2.47, 11.92, 37.61], [0.8, 0.47, 37.39], [2.48, 12.8, 35.14], [0.8, 1.36, 34.91], [0.8, 10.89, 34.51], [2.47, 1.99, 32.84], [0.8, 13.09, 32.64], [2.48, 10.96, 32.48], [0.8, 1.91, 30.44], [2.47, 13.15, 30.28], [0.8, 10.9, 30.07], [2.46, 2.0, 28.41], [2.46, 11.56, 27.94], [0.78, 0.13, 27.63], [0.8, 6.53, 44.39], [2.47, 8.48, 44.56], [2.47, 4.56, 44.2], [0.8, 9.14, 42.44], [2.48, 6.84, 42.26], [0.8, 4.63, 42.09], [2.47, 9.04, 40.04], [0.8, 6.89, 39.89], [2.47, 4.59, 39.68], [0.8, 9.09, 38.01], [0.8, 5.22, 37.61], [2.47, 7.17, 37.39], [0.8, 6.1, 35.14], [2.48, 8.06, 34.91], [2.48, 4.19, 34.51], [0.8, 8.69, 32.84], [2.48, 6.39, 32.64], [0.8, 4.26, 32.48], [2.48, 8.61, 30.44], [0.81, 6.46, 30.28], [2.48, 4.2, 30.07], [0.82, 8.7, 28.41], [0.82, 4.86, 27.94], [2.5, 6.82, 27.63]], "largest_force_eV_per_A": 0.011}, "notes_on_the_results": {"known_limit": "The crystals have begun to react or mix, which the values include, where atoms have lost at least half of their shortest bonds to their own crystal and are bonded to the other: 2 O of Na₂HgO₂ (from Hg to Nb). Against measurements of liquid metals on crystals with a gap, this method's works of separation did worse than predicting no change. They are those of ideal, clean faces, and can be many times the measured ones, above all on diamond, SiC and nitrides. Our DFT code often warns that a k-mesh, which is shifted off Γ, lacks the crystal's symmetry. For 107 bulk crystals with that warning, the HSE06 gaps were within 0.1 eV of VASP's. Its effect on the slabs is untested.", "warnings": ["The interface has rearranged, moving an atom of O in Na₂HgO₂ by 1.8 Å. The work includes that, and another search could end elsewhere."]}, "run_times": ["structure search with the learned potential PET-MAD and D3 (108 atoms): 224 s on 16 vCPUs (AMD EPYC).", "r²SCAN+rVV10 potentials and edges of a bulk crystal in our DFT code (5 atoms): 4 s on 16 vCPUs (AMD EPYC).", "HSE06 band edges of a bulk crystal in our DFT code (5 atoms): 7 s on 16 vCPUs (AMD EPYC).", "r²SCAN+rVV10 relaxation of a slab in our DFT code, 3 runs (48 to 108 atoms): 51 to 458 s each on 16 vCPUs (AMD EPYC).", "r²SCAN+rVV10 single point of a slab in our DFT code (108 atoms): 239 s on 60 vCPUs (AMD EPYC).", "r²SCAN+rVV10 single point of a slab in our DFT code, 2 runs (48 to 60 atoms): 75 to 76 s each on 16 vCPUs (AMD EPYC)."]}